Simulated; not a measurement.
{"material": "F-43m BN(110) on Pn-3m Cu₂O(110)", "family": "junctions of semiconductors and insulators", "design": {"substrate": "Cu2O", "film": "BN F-43m", "fit": 1}, "method": "One abrupt interface between two stoichiometric slabs in vacuum, at 0 K, with the film strained to the substrate. Indices are on the axes of each space group's standard setting. Each crystal was relaxed beforehand in r²SCAN+rVV10 in VASP. The learned potential PET-MAD ranked its faces and endings, and with D3 chose the arrangement, and but for magnetic metals and some other magnets set the film's thinning and inner displacements and each slab's far face, which DFT holds as they are. r²SCAN+rVV10 in our DFT code (PAW, 480 eV, dipole correction) relaxed up to 6 Å on each side of the interface, and the same atoms of each slab alone, for up to three pairs of endings. The values are those of the pair with the highest work of separation less the cost of its two cuts, which is the potential's less what the bare slabs gain in DFT. Band edges are those of the unstrained bulk crystals in HSE06, plus any spin–orbit shift from r²SCAN in VASP, lined up by the atoms' potentials in each slab's middle, and followed to the interface along any field there.", "check_against_measurements": {"summary": "The valence offsets were compared with published measurements on 103 pairs, whatever face was measured, and the conduction offsets on 40, many of them derived from measured gaps. They were 0.91 and 0.93 eV off (root mean square). Half of the valence offsets were within 0.38 eV, but 19 missed by over 1 eV, and the worst by 3.9 eV. Sorted afterwards, those with a face that is said to be made neutral by a partly filled plane, or with a warning of a field, did no better than predicting no change, and those with a gap of over 6 eV were about 1.2 eV off. The work and the dipole are unchecked. About a fifth of the library was added after this comparison: most of its magnets, ordered alloys and semimetals, every crystal of over 24 atoms, and those with Pr, Nd or a noble gas.", "properties": {"valence offset": {"bar": "missed, with a mean error in a change of 0.92 eV, against a bar of 0.35 and 1.76 for predicting no change", "least_change_taken_as_resolved": "0.95 eV"}, "conduction offset": {"bar": "missed, with a mean error in a change of 0.70 eV, against a bar of 0.35 and 1.42 for predicting no change", "least_change_taken_as_resolved": "0.95 eV"}}}, "known_limit": "Our DFT code often warns that a k-mesh, which is shifted off Γ, lacks the crystal's symmetry. For 107 bulk crystals with that warning, the HSE06 gaps were within 0.1 eV of VASP's. Its effect on the slabs is untested.", "warnings": ["Nothing tests how far the two crystals would react in time, or whether this interface could be grown. Other faces, endings or oxygen contents can give very different values."], "caution": "Some of these results are doubtful; see the notes after them.", "substrate": {"formula": "Cu2O", "space_group": "Pn-3m", "lattice_lengths_A": [4.24, 4.24, 4.24], "face": "(110)", "cells_in_the_ending": 1, "outer_planes_before_relaxing": "Cu, Cu₂O₂ at 1.5 Å, Cu₂ at 3.0 Å (the cut goes through a plane of Cu₂, and leaves it partly filled, with Cu)", "on_the_relaxed_bare_face": "each element's outermost atom lies at a depth of 0.0 Å for Cu and 0.4 Å for O", "hse06_gap_eV": 1.95, "r2scan_rvv10_gap_without_spin_orbit_coupling_eV": 0.79, "spin_orbit_coupling_included": true, "bare_ionisation_energy_eV": 5.28, "bare_electron_affinity_eV": 3.33}, "film": {"formula": "BN", "space_group": "F-43m", "lattice_lengths_A": [3.611, 3.611, 3.611], "face": "(110)", "cells_in_the_ending": 1, "outer_planes_before_relaxing": "BN, BN at 1.3 Å, BN at 2.6 Å", "on_the_relaxed_bare_face": "each element's outermost atom lies at a depth of 0.0 Å for N and 0.2 Å for B", "note": "The lattice lengths are the unstrained crystal's, and the bare levels the strained film's.", "hse06_gap_eV": 5.79, "r2scan_rvv10_gap_without_spin_orbit_coupling_eV": 4.96, "spin_orbit_coupling_included": false, "bare_ionisation_energy_eV": 7.85, "bare_electron_affinity_eV": 2.06}, "fit": "3 cells of BN(110) on 1 of Cu₂O(110), with [1-1-2] along [001], in 25.4 Å² and 114 atoms; the film is strained by −4.1% and −4.1% in the plane and +0.9% along its normal", "values": {"valence_offset_eV": -1.54, "conduction_offset_eV": 2.3, "work_of_separation_J_per_m2": 1.58, "shortest_distance_across_A": 1.53, "interface_dipole_eV": 1.02, "alignment": "straddling (type I), with the lower conduction edge in Cu₂O and the higher valence edge in Cu₂O"}, "standard_errors": {}, "definitions": {"valence_offset_eV": "The film's valence edge less the substrate's.", "conduction_offset_eV": "The film's conduction edge less the substrate's.", "work_of_separation_J_per_m2": "The energy to part the interface into two relaxed slabs, with the film still strained.", "shortest_distance_across_A": "The shortest distance between an atom of the substrate and one of the film.", "interface_dipole_eV": "How far joining raises the film's levels against the substrate's, from where a common vacuum level puts them."}, "search": ["the learned potential PET-MAD, with D3's dispersion, relaxed 32 placings, and has a work of separation of 1.78 J/m² for this one", "Cu₂O ends, before relaxing and in one cell of its face, in Cu, Cu₂O₂ at 1.5 Å, Cu₂ at 3.0 Å (the cut goes through a plane of Cu₂, and leaves it partly filled, with Cu)", "BN ends, before relaxing and in one cell of its face, in BN, BN at 1.3 Å, BN at 2.6 Å"], "other_endings": [], "bonding": "shortest distance across 1.53 Å (B–O, the film's atom first); contacts within 1.17 times their covalent radii and 0.7 Å of both atoms' shortest: B–O 3.9 per nm² at 1.53 Å, N–Cu 7.9 per nm² at 1.87–2.25 Å", "structure": {"cell_A": [[4.24, 0.0, 0.0], [0.0, 5.996, 0.0], [0.0, 0.0, 50.4]], "symbols": "Cu Cu Cu O O Cu Cu Cu Cu O O Cu Cu Cu Cu O O Cu Cu Cu Cu O O Cu Cu Cu Cu O O Cu Cu Cu Cu O O Cu Cu Cu Cu O O Cu Cu Cu Cu O O Cu B N B N B N B N B N B N B N B N B N B N B N B N B N B N B N B N B N B N B N B N B N B N B N B N B N B N B N B N B N B N B N B N B N", "substrate_atoms": 48, "positions_from_the_learned_potential_A": [[1.82, 3.0, 6.92], [3.36, 4.6, 7.73], [3.36, 1.41, 7.73], [0.05, 3.0, 7.57], [2.24, 0.0, 7.6], [1.14, 0.0, 9.05], [0.92, 3.0, 9.24], [3.24, 1.52, 10.59], [3.24, 4.49, 10.59], [0.05, 0.01, 10.55], [2.15, 3.0, 10.62], [1.06, 3.0, 12.07], [1.06, 0.0, 12.07], [3.18, 4.5, 13.57], [3.18, 1.5, 13.57], [0.0, 3.0, 13.57], [2.12, 0.0, 13.57], [1.06, 0.0, 15.07], [1.06, 3.0, 15.07], [3.18, 1.5, 16.57], [3.18, 4.5, 16.57], [0.0, 0.0, 16.57], [2.12, 3.0, 16.57], [1.06, 3.0, 18.07], [1.06, 0.0, 18.07], [3.18, 4.5, 19.57], [3.18, 1.5, 19.57], [0.0, 3.0, 19.57], [2.12, 0.0, 19.57], [1.06, 0.0, 21.06], [1.06, 3.0, 21.06], [3.18, 1.5, 22.56], [3.18, 4.5, 22.56], [0.0, 0.0, 22.56], [2.12, 3.0, 22.56], [1.06, 3.0, 24.06], [1.06, 0.0, 24.06], [3.35, 4.47, 25.41], [3.35, 1.52, 25.49], [0.19, 2.99, 25.7], [2.31, 0.01, 25.38], [0.98, 0.0, 26.67], [0.92, 2.68, 27.41], [2.74, 1.01, 28.4], [2.95, 3.97, 28.17], [3.78, 5.6, 27.75], [1.98, 2.59, 29.03], [0.73, 5.16, 29.06], [1.42, 2.99, 43.24], [1.58, 4.38, 43.48], [0.86, 4.88, 42.19], [3.69, 4.38, 42.16], [2.98, 4.88, 40.84], [1.56, 4.39, 40.86], [0.87, 4.88, 39.57], [3.68, 4.39, 39.57], [1.57, 2.88, 38.29], [1.56, 4.39, 38.29], [0.87, 4.88, 37.0], [3.68, 4.39, 37.0], [2.99, 4.88, 35.71], [1.56, 4.39, 35.71], [0.87, 4.88, 34.42], [3.68, 4.39, 34.42], [2.98, 4.88, 33.16], [1.57, 4.39, 33.14], [0.87, 4.88, 31.86], [3.7, 4.37, 31.85], [2.87, 4.98, 30.79], [1.58, 4.4, 30.56], [2.83, 4.99, 43.24], [2.99, 0.38, 43.48], [2.28, 0.89, 42.19], [0.87, 0.39, 42.16], [0.16, 0.89, 40.84], [2.98, 0.39, 40.86], [2.28, 0.88, 39.57], [0.86, 0.39, 39.57], [2.99, 4.88, 38.29], [2.98, 0.39, 38.29], [2.28, 0.88, 37.0], [0.86, 0.39, 37.0], [0.16, 0.88, 35.71], [2.98, 0.39, 35.71], [2.28, 0.88, 34.42], [0.86, 0.39, 34.42], [0.16, 0.89, 33.17], [2.98, 0.39, 33.14], [2.27, 0.9, 31.84], [0.87, 0.39, 31.86], [0.03, 1.0, 30.78], [3.0, 0.37, 30.55], [0.01, 0.99, 43.24], [0.17, 2.38, 43.48], [3.69, 2.89, 42.19], [2.28, 2.38, 42.16], [1.57, 2.88, 40.84], [0.15, 2.39, 40.86], [3.69, 2.88, 39.57], [2.27, 2.39, 39.57], [0.16, 0.88, 38.29], [0.15, 2.39, 38.29], [3.69, 2.88, 37.0], [2.27, 2.39, 37.0], [1.57, 2.88, 35.71], [0.15, 2.39, 35.71], [3.69, 2.88, 34.42], [2.27, 2.39, 34.42], [1.57, 2.88, 33.12], [0.15, 2.39, 33.14], [3.7, 2.87, 31.81], [2.27, 2.39, 31.8], [1.51, 2.9, 30.44], [0.15, 2.38, 30.55]], "relaxed_positions_A": [[1.82, 3.0, 6.92], [3.36, 4.6, 7.73], [3.36, 1.41, 7.73], [0.05, 3.0, 7.57], [2.24, 0.0, 7.6], [1.14, 0.0, 9.05], [0.92, 3.0, 9.24], [3.24, 1.52, 10.59], [3.24, 4.49, 10.59], [0.05, 0.01, 10.55], [2.15, 3.0, 10.62], [1.06, 3.0, 12.07], [1.06, 0.0, 12.07], [3.18, 4.5, 13.57], [3.18, 1.5, 13.57], [0.0, 3.0, 13.57], [2.12, 0.0, 13.57], [1.06, 0.0, 15.07], [1.06, 3.0, 15.07], [3.18, 1.5, 16.57], [3.18, 4.5, 16.57], [0.0, 0.0, 16.57], [2.12, 3.0, 16.57], [1.06, 3.0, 18.07], [1.06, 0.0, 18.07], [3.18, 4.5, 19.57], [3.18, 1.5, 19.57], [0.0, 3.0, 19.57], [2.12, 0.0, 19.57], [1.06, 0.0, 21.06], [1.06, 3.0, 21.06], [3.18, 1.5, 22.56], [3.18, 4.5, 22.56], [0.0, 0.0, 22.56], [2.12, 3.0, 22.56], [1.06, 3.0, 24.06], [1.06, 0.0, 24.06], [3.35, 4.44, 25.45], [3.36, 1.51, 25.51], [0.21, 2.97, 25.72], [2.33, -0.01, 25.36], [1.04, -0.03, 26.67], [0.95, 2.69, 27.43], [2.73, 1.02, 28.43], [2.97, 4.01, 28.19], [3.81, 5.63, 27.76], [2.0, 2.63, 29.05], [0.76, 5.15, 29.07], [1.43, 3.0, 43.27], [1.59, 4.39, 43.52], [0.87, 4.9, 42.22], [3.7, 4.39, 42.2], [2.99, 4.89, 40.88], [1.57, 4.4, 40.9], [0.87, 4.89, 39.61], [3.69, 4.4, 39.61], [1.58, 2.89, 38.32], [1.57, 4.4, 38.32], [0.87, 4.89, 37.04], [3.69, 4.4, 37.04], [2.99, 4.89, 35.75], [1.57, 4.4, 35.75], [0.87, 4.89, 34.46], [3.69, 4.4, 34.46], [2.99, 4.9, 33.19], [1.57, 4.4, 33.17], [0.87, 4.9, 31.88], [3.7, 4.39, 31.88], [2.89, 4.98, 30.8], [1.58, 4.42, 30.59], [2.84, 5.0, 43.27], [3.0, 0.39, 43.52], [2.28, 0.9, 42.22], [0.87, 0.4, 42.2], [0.16, 0.9, 40.88], [2.98, 0.4, 40.9], [2.29, 0.9, 39.61], [0.86, 0.4, 39.61], [2.99, 4.89, 38.32], [2.98, 0.4, 38.32], [2.29, 0.9, 37.04], [0.86, 0.4, 37.04], [0.17, 0.9, 35.75], [2.98, 0.4, 35.75], [2.29, 0.9, 34.46], [0.86, 0.4, 34.46], [0.16, 0.91, 33.19], [2.98, 0.41, 33.17], [2.27, 0.92, 31.86], [0.87, 0.4, 31.89], [0.04, 1.01, 30.8], [3.01, 0.38, 30.58], [0.01, 1.01, 43.27], [0.17, 2.39, 43.52], [3.7, 2.9, 42.22], [2.29, 2.4, 42.2], [1.58, 2.9, 40.88], [0.16, 2.4, 40.9], [3.7, 2.89, 39.61], [2.28, 2.4, 39.61], [0.17, 0.9, 38.32], [0.16, 2.4, 38.32], [3.7, 2.89, 37.04], [2.28, 2.4, 37.04], [1.58, 2.89, 35.75], [0.16, 2.4, 35.75], [3.7, 2.89, 34.46], [2.28, 2.4, 34.46], [1.58, 2.89, 33.14], [0.15, 2.4, 33.17], [3.69, 2.88, 31.83], [2.28, 2.4, 31.83], [1.51, 2.92, 30.46], [0.15, 2.39, 30.57]], "largest_force_eV_per_A": 0.03}, "notes_on_the_results": {"warnings": ["Cu₂O's bare levels, and so the dipole, are those of its partly filled plane, and may be far from a real surface's. So may the line-up, where the crystals hardly bond.", "The joined cell has rearranged, moving an atom of Cu in Cu₂O by 1.3 Å, and another search could end elsewhere.", "Alone, the slab of Cu₂O has rearranged, moving an atom of Cu by 1.8 Å. Its bare levels are that slab's, and the work is measured against it."]}, "run_times": ["structure search with the learned potential PET-MAD and D3 (114 atoms): 256 s on 16 vCPUs (Intel Xeon).", "r²SCAN+rVV10 potentials and edges of a bulk crystal in our DFT code, 2 runs (2 to 6 atoms): 5 to 6 s each on 16 vCPUs (AMD EPYC).", "HSE06 band edges of a bulk crystal in our DFT code, 2 runs (2 to 6 atoms): 6 to 9 s each on 16 vCPUs (AMD EPYC).", "r²SCAN+rVV10 relaxation of a slab in our DFT code, 3 runs (48 to 114 atoms): 73 to 589 s each on 16 vCPUs (Intel Xeon).", "r²SCAN+rVV10 single point of a slab in our DFT code, 3 runs (48 to 114 atoms): 22 to 197 s each on 16 vCPUs (Intel Xeon)."]}